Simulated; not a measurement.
{"what": "One Ar atom of 50 eV hits GaN(0001), with three Cl for every four top Ga atoms, along the normal, as an ion from a plasma would", "aimed_at": "a point 0.1 Å from the highest atom, which is Cl", "series": "Other records change one of the energy, the projectile, the angle, the aim and the surface.", "method": "Born–Oppenheimer dynamics on r²SCAN forces from plane-wave PAW DFT in VASP, at a cutoff of 400 eV, with the PAW files N_GW_new, Ga_d_GW, H_GW, Cl_h and Ar_GW, the Γ point, Gaussian smearing of 0.08 eV and no dipole correction. Our script moved the atoms by velocity Verlet, with a varying time step. The slab was relaxed in r²SCAN, to forces of 0.03 eV/Å, and starts at rest, with no thermal or zero-point motion. The Ar arrives as a neutral atom with 50 eV far from the surface, and stands for an ion that has been neutralised on its way in. The atoms at the slab's back are on weak springs, with friction and a mass of at least 16 daltons, so that they take up the shock as a deep solid would. Atoms over 4.1 Å to the side of the first contact have a weaker friction, which takes up what would have spread sideways, unless the projectile has touched them or they're off their sites. Spin-polarised states are tried as atoms come loose. They're also tried every 70 steps while a bond is broken. If a trial's state is lower, and the atom or group that gains the moment is loose, that gets the difference back as motion, having been pulled back by too high a state. Otherwise the difference is lost. Whatever comes clear of the slab is taken out of the cell, and its energy is corrected for the rest of its way by calculating it and the slab apart. The run ends 60 fs after the last atom had 1 eV or was on its way out, or at a limit of time or steps. It goes on for up to 510 fs after the hardest collision while a halogen, or a projectile heavier than He, is driven in and most of the energy is potential, since it may then rebound. If a bond has changed, an atom other than H is over 2 Å from its place, or the slab has gained or lost an atom, it's then relaxed with its back held, which is a sudden quench.", "surface": "The slab was cut from the bulk crystal, with 4 bilayers, and H on three in four of the back's N atoms, which fills its bands. The lowest 2 bilayers and those H are held. The best arrangements from annealing with the learned potential PET-MAD-S were at most 0.01 eV lower in DFT. The slab is undoped, so the field of the crystal's spontaneous polarisation isn't screened by carriers. In the pattern that was calculated for this cell, two Cl in three lean into uneven bridges. For this impact it was thickened by 5.1 Å of its crystal. The cell is Ga₇₂Cl₉N₇₂H₉, over 105 Å², and 16.7 Å thick. Here only 33 atoms count as its back, and the rest are free.", "known_errors": "This is one trajectory, and no yield or mean. The first collision changes smoothly with the aim and the energy, but what leaves and what damage stays can change wholly with a shift of a few tenths of an Å, as a real surface's vibrations would bring. The surface is undamaged, where one under a plasma is soon disordered. The electrons stay in their ground state, so an ion's neutralisation energy and any heating of the electrons are left out. The usual cells' sizes and frictions were tested with the learned potential NEP89 and a ZBL repulsion, on 780 impacts of Ar at 25 to 75 eV on 13 surfaces, against cells of about 800 to 1,500 atoms, which for the amorphous ones were wider but no deeper. The projectile's fate was the same in 97%, and the energy that it kept differed by a mean 0.4% of the impact's. Where either cell lost an atom off its top, both lost as many in about 70%. The counts of broken bonds differed by 28% of their mean. This sort of impact hasn't been checked against measurements.", "depths": "Depths count down from the host's top, which is the highest atom of its own elements in the slab at rest, outside any loose molecule, and are negative above that. Bonds are judged by distance.", "first_atoms_near_the_line_of_flight_in_r²SCAN": [{"atom": "Cl", "depth_Å": -2.1, "off_the_line_by_Å": 0.13, "bonded_to": "1 Ga", "its_shortest_bond_Å": 2.18, "Bader_charge_e": -0.61}, {"atom": "Ga", "depth_Å": 0.04, "off_the_line_by_Å": 0.4, "bonded_to": "1 Cl and 3 N", "its_shortest_bond_Å": 1.94, "Bader_charge_e": 1.61}, {"atom": "N", "depth_Å": 0.66, "off_the_line_by_Å": 1.5, "bonded_to": "4 Ga", "its_shortest_bond_Å": 1.95, "Bader_charge_e": -1.56}, {"atom": "N", "depth_Å": 0.68, "off_the_line_by_Å": 1.97, "bonded_to": "4 Ga", "its_shortest_bond_Å": 1.94, "Bader_charge_e": -1.58}], "outcome_in_r²SCAN": "The Ar is reflected, and keeps 2.20 eV (4.4% of its energy). Knocked off the top: Cl. Once relaxed, atoms of the slab that have moved by over 1 Å: 7 Cl (the deepest began 1.8 Å above the host's top). The furthest move is 5.26 Å. Bonds between its remaining atoms that are broken: 6 Ga–Cl. New ones: 3 Ga–Cl (2.27 to 2.75 Å).", "the_trajectory_in_r²SCAN": {"fs": 475, "steps": 215, "the_projectile's_greatest_depth_Å": -2.98, "its_closest_approaches_Å": {"Cl": 1.35, "Ga": 3.12}, "falls_to_a_lower_electronic_state": ["0.07 eV at 88 fs, of which 0.06 went back into motion", "0.07 eV at 275 fs"], "what_came_clear": [{"what": "Cl", "through": "the top", "clear_after_fs": 138, "from_depths_Å": [-2.1], "kinetic_energy_far_away_eV": 1.79, "degrees_from_the_normal": 21, "cost_of_the_rest_of_its_way_when_taken_out_eV": 0.78}, {"what": "Ar", "through": "the top", "clear_after_fs": 140, "kinetic_energy_far_away_eV": 2.2, "degrees_from_the_normal": 31, "turned_by_degrees": 149, "cost_of_the_rest_of_its_way_when_taken_out_eV": 0.02}], "greatest_kinetic_energy_of_one_of_the_slab's_atoms_eV": {"N": {"in_the_trajectory": 2.6, "from_a_head-on_collision_of_two_free_atoms": 38.44}, "Ga": {"in_the_trajectory": 28.83, "from_a_head-on_collision_of_two_free_atoms": 46.31}, "Cl": {"in_the_trajectory": 26.37, "from_a_head-on_collision_of_two_free_atoms": 49.82}}, "where_the_energy_is_at_the_end_eV": {"the_motion_of_all_that_left": 3.99, "the_motion_of_all_that_stayed": 13.01, "potential_energy": 20.34, "taken_up_by_friction": 13.26, "lost_in_changes_of_electronic_state": 0.08, "lost_by_the_total's_error": -0.68}, "some_steps": {"columns": ["fs", "the projectile's depth, Å", "its kinetic energy, eV", "its nearest atom, Å", "the slab's kinetic energy, eV", "the potential energy, eV"], "rows": [[0.8, -5.77, 50.02, "Cl 3.67", 0.0, -0.02], [5.0, -5.12, 49.95, "Cl 3.02", 0.0, 0.07], [9.2, -4.47, 48.87, "Cl 2.38", 0.01, 1.14], [13.5, -3.83, 41.63, "Cl 1.76", 0.37, 8.0], [18.8, -3.21, 13.02, "Cl 1.35", 10.99, 26.23], [20.1, -3.12, 6.92, "Cl 1.38", 17.86, 25.32], [42.9, -3.19, 2.04, "Cl 2.88", 35.93, 12.14], [62.2, -3.58, 2.0, "Cl 2.89", 27.41, 20.73], [82.4, -4.03, 1.97, "Cl 2.89", 23.46, 24.65], [103.3, -4.56, 2.09, "Cl 3.01", 16.19, 31.45], [124.3, -5.14, 2.21, "Cl 3.40", 15.59, 31.5], [165.5, null, null, null, 15.32, 29.02], [453.4, null, null, null, 14.21, 20.08]]}}, "the_hardest_collision": {"about": "The step with the greatest force on the projectile, before anything had left. Its potential energy counts from the slab at rest and the projectile far away, and is a single point in each method on r²SCAN's structures.", "fs": 18.8, "depth_Å": -3.21, "nearest_atom": "Cl", "distance_Å": 1.35, "r²SCAN_force_eV_per_Å": 75.6, "the_projectile's_kinetic_energy_eV": 13.02, "potential_energy_eV": {"r²SCAN": 26.23, "r²SCAN+rVV10": 26.06, "PBEsol": 24.95, "RPBE": 26.18}, "the_methods'_spread": "1.28 eV, which is 3% of the impact's energy"}, "afterwards": {"about": "The slab was relaxed in r²SCAN to forces of 0.07 eV/Å, which can leave a few tenths of an eV of strain. The lasting energy is that of this slab, and of each atom or group that was taken out, relaxed and at rest, over the untouched slab's and the free projectile's. The other methods' are single points on r²SCAN's structures.", "lasting_energy_eV (negative is downhill)": {"r²SCAN": 3.79, "r²SCAN+rVV10": 4.03, "PBEsol": 3.81, "RPBE": 2.81}, "methods_on_its_sign": "they agree", "starting_places_with_no_like_atom_within_1_Å": "8 Cl", "the_furthest_moves_of_over_1_Å": ["Cl from 3.29 -1.14 2.10 to -1.88 -0.18 1.93", "Cl from 1.47 -4.01 1.80 to 1.36 -1.64 1.80", "Cl from -3.95 -0.84 1.84 to -5.55 0.61 2.21", "Cl from -5.00 2.26 1.80 to -4.94 4.22 2.05", "Cl from 0.47 5.52 1.84 to -0.49 6.67 2.12", "Cl from -1.74 -3.37 1.84 to -2.71 -4.27 2.19", "Cl from 2.62 2.41 2.10 to 1.46 1.84 1.84"]}, "starting_structure": {"about": "36 atoms at and beneath the first contact, relaxed in r²SCAN. All places are in Cartesian Å, with x and y from the aim, and z from the host's top. The line of flight crosses x = y = 0 at z = 2.09.", "cell": [[-5.503, 9.531, 0.0], [-11.006, 0.0, 0.0], [0.0, 0.0, 30.7]], "r²SCAN_gap_on_these_k-points_eV": 2.55, "atoms": ["Cl -0.12 0.05 2.10", "Cl 3.29 -1.14 2.10", "Cl 2.62 2.41 2.10", "Cl -1.74 -3.37 1.84", "Cl -3.95 -0.84 1.84", "Cl -1.69 3.06 1.80", "Cl 1.47 -4.01 1.80", "Ga 0.02 3.67 0.00", "Ga 0.07 -2.83 -0.01", "Ga 0.09 0.39 -0.04", "Ga 2.88 -1.13 -0.04", "Ga 2.80 2.05 -0.04", "Ga -2.72 -1.14 -0.09", "Ga -2.58 2.11 -0.12", "N -0.86 -1.22 -0.66", "N 1.88 3.68 -0.66", "N 4.75 -1.15 -0.66", "N 1.92 0.44 -0.68", "N -3.52 0.52 -0.74", "N -0.79 -4.43 -0.74", "N -0.74 2.01 -0.75", "N 1.90 -2.66 -0.75", "N -3.58 -2.74 -0.77", "Ga -0.83 -1.16 -2.64", "Ga 1.93 0.44 -2.64", "Ga 1.92 3.63 -2.64", "Ga -0.80 2.03 -2.68", "Ga 1.92 -2.71 -2.68", "Ga -3.56 0.47 -2.69", "N 0.10 0.42 -3.31", "N 2.86 -1.13 -3.31", "N 2.82 2.04 -3.31", "N 0.08 -2.74 -3.33", "N -2.66 -1.13 -3.33", "N 0.09 3.63 -3.32", "N -2.63 2.04 -3.35"]}, "run_times": ["r²SCAN relaxation in VASP (162 atoms): 3,050 s on 32 vCPUs (AMD EPYC).", "single points of a free atom or molecule in VASP, in several spin states (r²SCAN), 2 runs (1 atoms): 28 to 32 s each on 16 vCPUs (AMD EPYC).", "a leg of a r²SCAN trajectory in VASP, 7 runs (163 atoms): 6,456 to 9,035 s each on 32 vCPUs (AMD EPYC, Intel Xeon).", "single points in VASP (r²SCAN, r²SCAN+rVV10, PBEsol, RPBE), 3 runs (161 to 163 atoms): 408 to 853 s each on 32 vCPUs (AMD EPYC).", "single points of a free atom or molecule in VASP, in several spin states (r²SCAN, r²SCAN+rVV10, PBEsol, RPBE), 2 runs (1 atoms): 54 to 68 s each on 16 vCPUs (AMD EPYC).", "r²SCAN relaxation in VASP, after an impact (161 atoms): 7,978 s on 32 vCPUs (AMD EPYC).", "r²SCAN single point in VASP, with Bader's charges by critic2 (162 atoms): 350 s on 32 vCPUs (AMD EPYC)."]}